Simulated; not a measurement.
{"series": "Wet etching of Ge(OH)₃–OGe(OH)₃ by HF₂⁻", "what_changes": "the number of explicit waters", "about": "These values are gathered from the members' own records, and the series may have further members that aren't given here. A pair of members is compared in the methods that have both. The methods disagree on it if two put it in opposite orders, each by more than any stated margin, and it's otherwise too close to tell if one is within that margin. Signs are counted likewise. A percentage is null where the mean size is within the margin. Agreement between methods doesn't show that they're right.", "quantities": [{"quantity": "the free-energy barrier at 25 °C, in kJ/mol, as the largest rise from the separate reactants, their complex or an intermediate", "methods_and_checks": ["Each cluster is a free molecule, whose name gives the bond that breaks after a dash, or as atoms 1 and 2 of its SMILES, and one step's rate isn't a film's etch rate. The functionals' values are def2-TZVPD single points by PySCF 2.15.1, in SMD water unless another continuum is named, on B3LYP-D4's structures, which a learned potential proposed, and with B3LYP-D4's vibrations. Any CCSD(T) is Psi4 1.11's DLPNO, with MP2's correction to the basis limit and ωB97M-V's solvation. The separate reactants are the cluster alone, and the etchant with its waters, each at 1 mol/L but for water, which is pure. Every method's barrier is along the path whose top is the lowest found by ωB97M-V, though it may start from a minimum beside that path, and every method's highest free energy is on that same path, which needn't be the lowest by the other methods. These calculations missed their check against measurements. ωB97M-V's barriers are 13 kJ/mol (17%) off on average for molecules in water, and order 49 of 53 clearly different pairs rightly, but its differences are about as far off as the measured ones are large. Against films' etch rates it's 27 kJ/mol (30%) off for Si, Ge and their compounds, and 44 (54%) too low for metals' oxides. It orders only 24 of 35 clear pairs of films rightly, and wrongly makes nitride faster than silica in dilute HF, and Ge slower than Si in H₂O₂.", {"for": ["no further water molecules", "1 further water molecule"], "about": "The continuum alone hydrates a small ion too weakly, so with few waters the separate reactants lie too high, by tens of kJ/mol where there are none, and the levels above them are too low. The barrier can still be much higher, with so little water to carry a proton or hydrate the group that leaves."}], "members": [{"member": "no further water molecules", "note": "Associative. Its record lists a doubt.", "ωB97M-V": 32.9, "PBE0-D3(BJ)": 35.3, "r²SCAN-D4": 33.2, "LC-ωPBE-D3(BJ)": 33.8}, {"member": "1 further water molecule", "note": "Associative.", "ωB97M-V": 21.8, "PBE0-D3(BJ)": 27.5, "r²SCAN-D4": 21.3, "LC-ωPBE-D3(BJ)": 27.6}, {"member": "2 further water molecules", "note": "Associative.", "ωB97M-V": 20.1, "PBE0-D3(BJ)": 23.8, "r²SCAN-D4": 11.3, "LC-ωPBE-D3(BJ)": 30.7}, {"member": "3 further water molecules", "note": "Associative.", "ωB97M-V": 28.6, "PBE0-D3(BJ)": 23.7, "r²SCAN-D4": 20.0, "LC-ωPBE-D3(BJ)": 37.1}, {"member": "4 further water molecules", "note": "Associative.", "ωB97M-V": 31.2, "PBE0-D3(BJ)": 26.0, "r²SCAN-D4": 19.8, "LC-ωPBE-D3(BJ)": 36.0}, {"member": "6 further water molecules", "note": "Associative. Its record lists a doubt.", "ωB97M-V": 21.9, "PBE0-D3(BJ)": 15.9, "r²SCAN-D4": 13.7, "LC-ωPBE-D3(BJ)": 19.7}]}, {"quantity": "the path's highest free energy above the separate reactants at 25 °C, in kJ/mol", "methods_and_checks": ["Each cluster is a free molecule, whose name gives the bond that breaks after a dash, or as atoms 1 and 2 of its SMILES, and one step's rate isn't a film's etch rate. The functionals' values are def2-TZVPD single points by PySCF 2.15.1, in SMD water unless another continuum is named, on B3LYP-D4's structures, which a learned potential proposed, and with B3LYP-D4's vibrations. Any CCSD(T) is Psi4 1.11's DLPNO, with MP2's correction to the basis limit and ωB97M-V's solvation. The separate reactants are the cluster alone, and the etchant with its waters, each at 1 mol/L but for water, which is pure. Every method's barrier is along the path whose top is the lowest found by ωB97M-V, though it may start from a minimum beside that path, and every method's highest free energy is on that same path, which needn't be the lowest by the other methods. These calculations missed their check against measurements. ωB97M-V's barriers are 13 kJ/mol (17%) off on average for molecules in water, and order 49 of 53 clearly different pairs rightly, but its differences are about as far off as the measured ones are large. Against films' etch rates it's 27 kJ/mol (30%) off for Si, Ge and their compounds, and 44 (54%) too low for metals' oxides. It orders only 24 of 35 clear pairs of films rightly, and wrongly makes nitride faster than silica in dilute HF, and Ge slower than Si in H₂O₂.", {"for": ["no further water molecules", "1 further water molecule"], "about": "The continuum alone hydrates a small ion too weakly, so with few waters the separate reactants lie too high, by tens of kJ/mol where there are none, and the levels above them are too low. The barrier can still be much higher, with so little water to carry a proton or hydrate the group that leaves."}], "members": [{"member": "no further water molecules", "ωB97M-V": 13.2, "PBE0-D3(BJ)": 16.4, "r²SCAN-D4": 4.1, "LC-ωPBE-D3(BJ)": 22.6}, {"member": "1 further water molecule", "ωB97M-V": 18.0, "PBE0-D3(BJ)": 19.3, "r²SCAN-D4": 7.5, "LC-ωPBE-D3(BJ)": 27.6}, {"member": "2 further water molecules", "ωB97M-V": 20.1, "PBE0-D3(BJ)": 23.8, "r²SCAN-D4": 5.5, "LC-ωPBE-D3(BJ)": 30.7}, {"member": "3 further water molecules", "ωB97M-V": 28.6, "PBE0-D3(BJ)": 23.7, "r²SCAN-D4": 10.8, "LC-ωPBE-D3(BJ)": 37.1}, {"member": "4 further water molecules", "ωB97M-V": 31.2, "PBE0-D3(BJ)": 26.0, "r²SCAN-D4": 11.1, "LC-ωPBE-D3(BJ)": 36.0}, {"member": "6 further water molecules", "ωB97M-V": 21.9, "PBE0-D3(BJ)": 15.5, "r²SCAN-D4": 8.6, "LC-ωPBE-D3(BJ)": 19.7}]}]}